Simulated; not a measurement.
{"series": "Thermal ALD from Ru(acac)3 and SiH4", "what_changes": "the film or its face", "about": "These values are gathered from the members' own records, and the series may have further members that aren't given here. A pair of members is compared in the methods that have both. The methods disagree on it if two put it in opposite orders, each by more than any stated margin, and it's otherwise too close to tell if one is within that margin. Signs are counted likewise. A percentage is null where the mean size is within the margin. Agreement between methods doesn't show that they're right.", "quantities": [{"quantity": "the lowest temperature at which one dose of the precursor by itself leaves a C atom a nm² in broken ligands, in K", "methods_and_checks": ["Our own mean-field simulations of thermal ALD on one face of the film, every 25 °C from 50 to 650 °C, with rate constants from plane-wave DFT: rev-vdW-DF2's structures and vibrations, and each functional's single points. Doses are 10 Pa of the precursor for 2 s and 100 Pa of each co-reactant for 10 s. optB88-vdW is close kin to rev-vdW-DF2, and RPBE has no dispersion, which can give a molecule a false barrier to landing. The model has only the film's own surface and buries free carbon only where a quantity says so, so it can miss the decomposition that ends a real window. It assumes that by-products never return, so that an uphill cycle can run, that a dose of Si or B limits itself, and that just one layer of a compound film can react in a cycle, and mixes freely. It also assumes that H and a co-reactant's own species don't crowd the precursor's, though in DFT's layers they do. Many windows rest on that, so a note gives rev-vdW-DF2's value with shared crowding where it differs. Each cycle has its own list of steps, whose choice can change a carbon-bearing precursor's growth hundreds of times, and decide whether there is any. A full layer can jam, since a step's products need their whole size in it, which can give a false lack of growth. Growth can be very sensitive to those sizes: making one residue 7% smaller cut one cycle's a hundredfold, and giving fragments that differ only in H their own sizes, in place of one, moved some onsets by over 200 K, in several functionals alike. Growth counts as the film's where it's near its composition, the precursor doesn't go on depositing with its residues, and no one foreign solid stays favoured, with over one atom a nm² of its foreign elements on the face, through all the doses (in unlimited growth, the precursor's) of the last cycle, or of most of the last ones where they swing. One usually is after some dose, so a real film may be impure. Growth doesn't count as self-limited where a longer dose of the precursor, or of a co-reactant with Al or Zn, was found to raise the deposit steeply, to several layers. All four functionals put every checked deposition from a halide, a carbonyl or RuO4 too far uphill, by about half of its enthalpy's mean size, so a lack of growth, or etching, may be false even where they agree. This model missed our pass mark against published processes (70% of each outcome right, and temperatures within 50 K, better than guessing their median and 75% in order). So did an earlier version, whose cases guided its changes. It ran at its own doses, on flat faces, and is fitted to no case, but wasn't built blind to any. Growth counted, self-limited or not, at any temperature that the paper tried, unless one foreign solid stayed favoured. The figures are rev-vdW-DF2's. Its new cases are too few for a pass. Of 6 processes that grew the metal, it grew it in 3, but all of those are just old cases with one more dose. In 6 that grew an oxide or a nitride, it grew no metal, but nothing else either. For 7 precursors, its temperatures of decomposition were a mean 219 K from the published ones (42% of the absolute temperature; +162 K with its sign), or 120 K (23%; +40 K) if their carbon can become graphite, against 85 K for guessing their median. Many of the published ones are only upper bounds, and one is disputed. On the old cases, which are no test of the changes, it grew the metal in 19 of the 24 that did (RPBE in 4, and rev-vdW-DF2 in 2 if every adsorbate crowds every other), and wrongly in 3 of the 11 that didn't. It was off by 78 K (16%; +58 K) in 18 lowest reported temperatures of growth, against 47 K for guessing, and by 267 K (50%; +255 K) in 8 of decomposition, or 126 K (24%; +37 K) with graphite, against 86 K. Temperatures outside 50 to 650 °C count as those ends, and without graphite 9 of the 15 precursors didn't decompose below 650 °C. Most of the processes that grew the metal burn the ligands of Ru, Rh or Ir, and none confirms the model's growth from a chloride, or of a silicide or an aluminide. The model also missed our pass mark on published processes for Co, Cu, Ni, Pt, W and four nitrides, with no silicide or aluminide among them. They were listed beforehand, but the model was then changed after runs on closely related cycles, and a few weren't calculated. In rev-vdW-DF2 it grew the metal in 13 of 15 that did (7 if every adsorbate crowds every other, and 4 in RPBE), though two of those were only a Cu precursor's own decomposition. The count stayed at 13 until more of nitrogen's steps were added, which made it 14, but that came after these results had been seen, so the gain is no test. It grew the metal in just 2 of 12 more that had been set aside as poorer tests. It grew a conducting nitride in 2 of 10 that did, and only from 450 °C. Of 28 that gave an oxide, another nitride or nothing, it wrongly grew the conductor in 11 (4 with that crowding), and nothing in 14. With O₂ or O₃ as the only co-reactant, all 12 processes of Co, Cu, Ni and W really gave oxides, but it gave the metal in 7. It was off by a mean 122 K (23% of the absolute temperature; +89 K with its sign) in 11 lowest reported temperatures of growth, most of all on the nitrides, against 79 K for guessing their median. In 11 temperatures of decomposition, many only bounds and none on Cu or Ni, it was off by 264 K (51%; +264 K), or 135 K (26%; +84 K) with graphite, against 66 K. Those figures count as 650 °C the 2 that didn't grow below that, and the 7 that didn't decompose (1 with graphite)."], "members": [{"member": "CsCl-type RuSi(110)", "note": "None up to 923 K in RPBE. Perhaps lower in rev-vdW-DF2, r²SCAN+rVV10 and optB88-vdW. The precursor's carbon has no sink in the model's main runs, so any that stays shuts the face, and limits the growth by assumption. A lack of deposition by the precursor alone, or a window's upper end, is therefore no sign that it's stable. In the other limit, if its carbon can also become graphite with no barrier, which may be too easy, the precursor alone still stops up to 650 °C in rev-vdW-DF2. Other residues, or fragments that don't reach bare C, can still shut the face, so that is no sign of stability either. Near or below the simulated amounts of O*, DFT's layers rebuild the face or react, so their saturation is unsure, and a real face may go on reacting.", "rev-vdW-DF2": 323.0, "r²SCAN+rVV10": 323.0, "optB88-vdW": 323.0}, {"member": "Ru(0001)", "note": "None up to 923 K in RPBE. Perhaps lower in rev-vdW-DF2, r²SCAN+rVV10 and optB88-vdW. The precursor's carbon has no sink in the model's main runs, so any that stays shuts the face, and limits the growth by assumption. A lack of deposition by the precursor alone, or a window's upper end, is therefore no sign that it's stable. In the other limit, if its carbon can also become graphite with no barrier, which may be too easy, the precursor alone first goes on depositing at 175 °C in rev-vdW-DF2. Only bare C atoms and chains become graphite, so any other fragments can jam the face, and delay that by over 100 K.", "rev-vdW-DF2": 323.0, "r²SCAN+rVV10": 323.0, "optB88-vdW": 323.0}, {"member": "Ru(10-11)", "note": "Perhaps lower in rev-vdW-DF2, r²SCAN+rVV10, optB88-vdW and RPBE. As the precursor lands, a ligand already lets go of much of its hold on the metal, so its binding includes that, and its first barriers aren't those of the whole molecule. Whether a search finds such a form is partly chance, and can make similar precursors' binding differ by over 2 eV. The precursor's carbon has no sink in the model's main runs, so any that stays shuts the face, and limits the growth by assumption. A lack of deposition by the precursor alone, or a window's upper end, is therefore no sign that it's stable. In the other limit, if its carbon can also become graphite with no barrier, which may be too easy, the precursor alone first goes on depositing at 175 °C in rev-vdW-DF2. Only bare C atoms and chains become graphite, so any other fragments can jam the face, and delay that by over 100 K.", "rev-vdW-DF2": 323.0, "r²SCAN+rVV10": 323.0, "optB88-vdW": 323.0, "RPBE": 323.0}, {"member": "Ru(10-15)", "note": "Perhaps lower in rev-vdW-DF2, r²SCAN+rVV10, optB88-vdW and RPBE. In the model all sites are alike, and each fragment and top has the best place that was found, so on this face every site can act as the step's edge, and the terraces have no paths of their own. As the precursor lands, a ligand already lets go of much of its hold on the metal, so its binding includes that, and its first barriers aren't those of the whole molecule. Whether a search finds such a form is partly chance, and can make similar precursors' binding differ by over 2 eV. The precursor's carbon has no sink in the model's main runs, so any that stays shuts the face, and limits the growth by assumption. A lack of deposition by the precursor alone, or a window's upper end, is therefore no sign that it's stable. In the other limit, if its carbon can also become graphite with no barrier, which may be too easy, the precursor alone first goes on depositing at 250 °C in rev-vdW-DF2. Only bare C atoms and chains become graphite, so any other fragments can jam the face, and delay that by over 100 K.", "rev-vdW-DF2": 323.0, "r²SCAN+rVV10": 323.0, "optB88-vdW": 323.0, "RPBE": 323.0}], "agreement": {"margin": 25.0, "all methods but RPBE": {"on_each_member's_sign": {"agree": 4, "disagree": 0}, "on_each_pair's_order": {"agree": 0, "disagree": 0, "too_close_to_tell": 6}}, "all methods": {"on_each_member's_sign": {"agree": 4, "disagree": 0}, "on_each_pair's_order": {"agree": 0, "disagree": 0, "too_close_to_tell": 6}}, "r²SCAN+rVV10 against rev-vdW-DF2": {"on_each_member's_sign": {"agree": 4, "disagree": 0}, "on_each_pair's_order": {"agree": 0, "disagree": 0, "too_close_to_tell": 6}, "mean_difference": 0.0, "mean_absolute_difference_as_percent_of_the_mean_size": 0.0, "mean_absolute_difference_in_changes_between_members_as_percent_of_their_mean_size": null}, "optB88-vdW against rev-vdW-DF2": {"on_each_member's_sign": {"agree": 4, "disagree": 0}, "on_each_pair's_order": {"agree": 0, "disagree": 0, "too_close_to_tell": 6}, "mean_difference": 0.0, "mean_absolute_difference_as_percent_of_the_mean_size": 0.0, "mean_absolute_difference_in_changes_between_members_as_percent_of_their_mean_size": null}, "RPBE against rev-vdW-DF2": {"on_each_member's_sign": {"agree": 2, "disagree": 0}, "on_each_pair's_order": {"agree": 0, "disagree": 0, "too_close_to_tell": 1}, "mean_difference": 0.0, "mean_absolute_difference_as_percent_of_the_mean_size": 0.0, "mean_absolute_difference_in_changes_between_members_as_percent_of_their_mean_size": null}}}, {"quantity": "the lowest temperature at which the precursor by itself goes on depositing if its carbon can also become graphite with no barrier, in K", "methods_and_checks": ["Our own mean-field simulations of thermal ALD on one face of the film, every 25 °C from 50 to 650 °C, with rate constants from plane-wave DFT: rev-vdW-DF2's structures and vibrations, and each functional's single points. Doses are 10 Pa of the precursor for 2 s and 100 Pa of each co-reactant for 10 s. optB88-vdW is close kin to rev-vdW-DF2, and RPBE has no dispersion, which can give a molecule a false barrier to landing. The model has only the film's own surface and buries free carbon only where a quantity says so, so it can miss the decomposition that ends a real window. It assumes that by-products never return, so that an uphill cycle can run, that a dose of Si or B limits itself, and that just one layer of a compound film can react in a cycle, and mixes freely. It also assumes that H and a co-reactant's own species don't crowd the precursor's, though in DFT's layers they do. Many windows rest on that, so a note gives rev-vdW-DF2's value with shared crowding where it differs. Each cycle has its own list of steps, whose choice can change a carbon-bearing precursor's growth hundreds of times, and decide whether there is any. A full layer can jam, since a step's products need their whole size in it, which can give a false lack of growth. Growth can be very sensitive to those sizes: making one residue 7% smaller cut one cycle's a hundredfold, and giving fragments that differ only in H their own sizes, in place of one, moved some onsets by over 200 K, in several functionals alike. Growth counts as the film's where it's near its composition, the precursor doesn't go on depositing with its residues, and no one foreign solid stays favoured, with over one atom a nm² of its foreign elements on the face, through all the doses (in unlimited growth, the precursor's) of the last cycle, or of most of the last ones where they swing. One usually is after some dose, so a real film may be impure. Growth doesn't count as self-limited where a longer dose of the precursor, or of a co-reactant with Al or Zn, was found to raise the deposit steeply, to several layers. All four functionals put every checked deposition from a halide, a carbonyl or RuO4 too far uphill, by about half of its enthalpy's mean size, so a lack of growth, or etching, may be false even where they agree. This model missed our pass mark against published processes (70% of each outcome right, and temperatures within 50 K, better than guessing their median and 75% in order). So did an earlier version, whose cases guided its changes. It ran at its own doses, on flat faces, and is fitted to no case, but wasn't built blind to any. Growth counted, self-limited or not, at any temperature that the paper tried, unless one foreign solid stayed favoured. The figures are rev-vdW-DF2's. Its new cases are too few for a pass. Of 6 processes that grew the metal, it grew it in 3, but all of those are just old cases with one more dose. In 6 that grew an oxide or a nitride, it grew no metal, but nothing else either. For 7 precursors, its temperatures of decomposition were a mean 219 K from the published ones (42% of the absolute temperature; +162 K with its sign), or 120 K (23%; +40 K) if their carbon can become graphite, against 85 K for guessing their median. Many of the published ones are only upper bounds, and one is disputed. On the old cases, which are no test of the changes, it grew the metal in 19 of the 24 that did (RPBE in 4, and rev-vdW-DF2 in 2 if every adsorbate crowds every other), and wrongly in 3 of the 11 that didn't. It was off by 78 K (16%; +58 K) in 18 lowest reported temperatures of growth, against 47 K for guessing, and by 267 K (50%; +255 K) in 8 of decomposition, or 126 K (24%; +37 K) with graphite, against 86 K. Temperatures outside 50 to 650 °C count as those ends, and without graphite 9 of the 15 precursors didn't decompose below 650 °C. Most of the processes that grew the metal burn the ligands of Ru, Rh or Ir, and none confirms the model's growth from a chloride, or of a silicide or an aluminide. The model also missed our pass mark on published processes for Co, Cu, Ni, Pt, W and four nitrides, with no silicide or aluminide among them. They were listed beforehand, but the model was then changed after runs on closely related cycles, and a few weren't calculated. In rev-vdW-DF2 it grew the metal in 13 of 15 that did (7 if every adsorbate crowds every other, and 4 in RPBE), though two of those were only a Cu precursor's own decomposition. The count stayed at 13 until more of nitrogen's steps were added, which made it 14, but that came after these results had been seen, so the gain is no test. It grew the metal in just 2 of 12 more that had been set aside as poorer tests. It grew a conducting nitride in 2 of 10 that did, and only from 450 °C. Of 28 that gave an oxide, another nitride or nothing, it wrongly grew the conductor in 11 (4 with that crowding), and nothing in 14. With O₂ or O₃ as the only co-reactant, all 12 processes of Co, Cu, Ni and W really gave oxides, but it gave the metal in 7. It was off by a mean 122 K (23% of the absolute temperature; +89 K with its sign) in 11 lowest reported temperatures of growth, most of all on the nitrides, against 79 K for guessing their median. In 11 temperatures of decomposition, many only bounds and none on Cu or Ni, it was off by 264 K (51%; +264 K), or 135 K (26%; +84 K) with graphite, against 66 K. Those figures count as 650 °C the 2 that didn't grow below that, and the 7 that didn't decompose (1 with graphite)."], "members": [{"member": "CsCl-type RuSi(110)", "note": "No temperature can be given in rev-vdW-DF2, r²SCAN+rVV10, optB88-vdW and RPBE. The precursor's carbon has no sink in the model's main runs, so any that stays shuts the face, and limits the growth by assumption. A lack of deposition by the precursor alone, or a window's upper end, is therefore no sign that it's stable. In the other limit, if its carbon can also become graphite with no barrier, which may be too easy, the precursor alone still stops up to 650 °C in rev-vdW-DF2. Other residues, or fragments that don't reach bare C, can still shut the face, so that is no sign of stability either. Near or below the simulated amounts of O*, DFT's layers rebuild the face or react, so their saturation is unsure, and a real face may go on reacting."}, {"member": "Ru(0001)", "note": "No temperature can be given in RPBE. The precursor's carbon has no sink in the model's main runs, so any that stays shuts the face, and limits the growth by assumption. A lack of deposition by the precursor alone, or a window's upper end, is therefore no sign that it's stable. In the other limit, if its carbon can also become graphite with no barrier, which may be too easy, the precursor alone first goes on depositing at 175 °C in rev-vdW-DF2. Only bare C atoms and chains become graphite, so any other fragments can jam the face, and delay that by over 100 K.", "rev-vdW-DF2": 448.0, "r²SCAN+rVV10": 498.0, "optB88-vdW": 448.0}, {"member": "Ru(10-11)", "note": "No temperature can be given in RPBE. As the precursor lands, a ligand already lets go of much of its hold on the metal, so its binding includes that, and its first barriers aren't those of the whole molecule. Whether a search finds such a form is partly chance, and can make similar precursors' binding differ by over 2 eV. The precursor's carbon has no sink in the model's main runs, so any that stays shuts the face, and limits the growth by assumption. A lack of deposition by the precursor alone, or a window's upper end, is therefore no sign that it's stable. In the other limit, if its carbon can also become graphite with no barrier, which may be too easy, the precursor alone first goes on depositing at 175 °C in rev-vdW-DF2. Only bare C atoms and chains become graphite, so any other fragments can jam the face, and delay that by over 100 K.", "rev-vdW-DF2": 448.0, "r²SCAN+rVV10": 473.0, "optB88-vdW": 448.0}, {"member": "Ru(10-15)", "note": "No temperature can be given in RPBE. With shared crowding, 548 K. In the model all sites are alike, and each fragment and top has the best place that was found, so on this face every site can act as the step's edge, and the terraces have no paths of their own. As the precursor lands, a ligand already lets go of much of its hold on the metal, so its binding includes that, and its first barriers aren't those of the whole molecule. Whether a search finds such a form is partly chance, and can make similar precursors' binding differ by over 2 eV. The precursor's carbon has no sink in the model's main runs, so any that stays shuts the face, and limits the growth by assumption. A lack of deposition by the precursor alone, or a window's upper end, is therefore no sign that it's stable. In the other limit, if its carbon can also become graphite with no barrier, which may be too easy, the precursor alone first goes on depositing at 250 °C in rev-vdW-DF2. Only bare C atoms and chains become graphite, so any other fragments can jam the face, and delay that by over 100 K.", "rev-vdW-DF2": 523.0, "r²SCAN+rVV10": 548.0, "optB88-vdW": 523.0}], "agreement": {"margin": 25.0, "all methods": {"on_each_member's_sign": {"agree": 3, "disagree": 0}, "on_each_pair's_order": {"agree": 2, "disagree": 0, "too_close_to_tell": 1}}, "r²SCAN+rVV10 against rev-vdW-DF2": {"on_each_member's_sign": {"agree": 3, "disagree": 0}, "on_each_pair's_order": {"agree": 2, "disagree": 0, "too_close_to_tell": 1}, "mean_difference": 33.3, "mean_absolute_difference_as_percent_of_the_mean_size": 7.0, "mean_absolute_difference_in_changes_between_members_as_percent_of_their_mean_size": 33.3}, "optB88-vdW against rev-vdW-DF2": {"on_each_member's_sign": {"agree": 3, "disagree": 0}, "on_each_pair's_order": {"agree": 2, "disagree": 0, "too_close_to_tell": 1}, "mean_difference": 0.0, "mean_absolute_difference_as_percent_of_the_mean_size": 0.0, "mean_absolute_difference_in_changes_between_members_as_percent_of_their_mean_size": 0.0}}}, {"quantity": "the width of the film's window of self-limited growth up to 400 °C, in K (25 for each temperature in it)", "methods_and_checks": ["Our own mean-field simulations of thermal ALD on one face of the film, every 25 °C from 50 to 650 °C, with rate constants from plane-wave DFT: rev-vdW-DF2's structures and vibrations, and each functional's single points. Doses are 10 Pa of the precursor for 2 s and 100 Pa of each co-reactant for 10 s. optB88-vdW is close kin to rev-vdW-DF2, and RPBE has no dispersion, which can give a molecule a false barrier to landing. The model has only the film's own surface and buries free carbon only where a quantity says so, so it can miss the decomposition that ends a real window. It assumes that by-products never return, so that an uphill cycle can run, that a dose of Si or B limits itself, and that just one layer of a compound film can react in a cycle, and mixes freely. It also assumes that H and a co-reactant's own species don't crowd the precursor's, though in DFT's layers they do. Many windows rest on that, so a note gives rev-vdW-DF2's value with shared crowding where it differs. Each cycle has its own list of steps, whose choice can change a carbon-bearing precursor's growth hundreds of times, and decide whether there is any. A full layer can jam, since a step's products need their whole size in it, which can give a false lack of growth. Growth can be very sensitive to those sizes: making one residue 7% smaller cut one cycle's a hundredfold, and giving fragments that differ only in H their own sizes, in place of one, moved some onsets by over 200 K, in several functionals alike. Growth counts as the film's where it's near its composition, the precursor doesn't go on depositing with its residues, and no one foreign solid stays favoured, with over one atom a nm² of its foreign elements on the face, through all the doses (in unlimited growth, the precursor's) of the last cycle, or of most of the last ones where they swing. One usually is after some dose, so a real film may be impure. Growth doesn't count as self-limited where a longer dose of the precursor, or of a co-reactant with Al or Zn, was found to raise the deposit steeply, to several layers. All four functionals put every checked deposition from a halide, a carbonyl or RuO4 too far uphill, by about half of its enthalpy's mean size, so a lack of growth, or etching, may be false even where they agree. This model missed our pass mark against published processes (70% of each outcome right, and temperatures within 50 K, better than guessing their median and 75% in order). So did an earlier version, whose cases guided its changes. It ran at its own doses, on flat faces, and is fitted to no case, but wasn't built blind to any. Growth counted, self-limited or not, at any temperature that the paper tried, unless one foreign solid stayed favoured. The figures are rev-vdW-DF2's. Its new cases are too few for a pass. Of 6 processes that grew the metal, it grew it in 3, but all of those are just old cases with one more dose. In 6 that grew an oxide or a nitride, it grew no metal, but nothing else either. For 7 precursors, its temperatures of decomposition were a mean 219 K from the published ones (42% of the absolute temperature; +162 K with its sign), or 120 K (23%; +40 K) if their carbon can become graphite, against 85 K for guessing their median. Many of the published ones are only upper bounds, and one is disputed. On the old cases, which are no test of the changes, it grew the metal in 19 of the 24 that did (RPBE in 4, and rev-vdW-DF2 in 2 if every adsorbate crowds every other), and wrongly in 3 of the 11 that didn't. It was off by 78 K (16%; +58 K) in 18 lowest reported temperatures of growth, against 47 K for guessing, and by 267 K (50%; +255 K) in 8 of decomposition, or 126 K (24%; +37 K) with graphite, against 86 K. Temperatures outside 50 to 650 °C count as those ends, and without graphite 9 of the 15 precursors didn't decompose below 650 °C. Most of the processes that grew the metal burn the ligands of Ru, Rh or Ir, and none confirms the model's growth from a chloride, or of a silicide or an aluminide. The model also missed our pass mark on published processes for Co, Cu, Ni, Pt, W and four nitrides, with no silicide or aluminide among them. They were listed beforehand, but the model was then changed after runs on closely related cycles, and a few weren't calculated. In rev-vdW-DF2 it grew the metal in 13 of 15 that did (7 if every adsorbate crowds every other, and 4 in RPBE), though two of those were only a Cu precursor's own decomposition. The count stayed at 13 until more of nitrogen's steps were added, which made it 14, but that came after these results had been seen, so the gain is no test. It grew the metal in just 2 of 12 more that had been set aside as poorer tests. It grew a conducting nitride in 2 of 10 that did, and only from 450 °C. Of 28 that gave an oxide, another nitride or nothing, it wrongly grew the conductor in 11 (4 with that crowding), and nothing in 14. With O₂ or O₃ as the only co-reactant, all 12 processes of Co, Cu, Ni and W really gave oxides, but it gave the metal in 7. It was off by a mean 122 K (23% of the absolute temperature; +89 K with its sign) in 11 lowest reported temperatures of growth, most of all on the nitrides, against 79 K for guessing their median. In 11 temperatures of decomposition, many only bounds and none on Cu or Ni, it was off by 264 K (51%; +264 K), or 135 K (26%; +84 K) with graphite, against 66 K. Those figures count as 650 °C the 2 that didn't grow below that, and the 7 that didn't decompose (1 with graphite)."], "members": [{"member": "CsCl-type RuSi(110)", "note": "The precursor's carbon has no sink in the model's main runs, so any that stays shuts the face, and limits the growth by assumption. A lack of deposition by the precursor alone, or a window's upper end, is therefore no sign that it's stable. In the other limit, if its carbon can also become graphite with no barrier, which may be too easy, the precursor alone still stops up to 650 °C in rev-vdW-DF2. Other residues, or fragments that don't reach bare C, can still shut the face, so that is no sign of stability either. Near or below the simulated amounts of O*, DFT's layers rebuild the face or react, so their saturation is unsure, and a real face may go on reacting.", "rev-vdW-DF2": 0.0, "r²SCAN+rVV10": 0.0, "optB88-vdW": 0.0, "RPBE": 0.0}, {"member": "Ru(0001)", "note": "The precursor's carbon has no sink in the model's main runs, so any that stays shuts the face, and limits the growth by assumption. A lack of deposition by the precursor alone, or a window's upper end, is therefore no sign that it's stable. In the other limit, if its carbon can also become graphite with no barrier, which may be too easy, the precursor alone first goes on depositing at 175 °C in rev-vdW-DF2. Only bare C atoms and chains become graphite, so any other fragments can jam the face, and delay that by over 100 K.", "rev-vdW-DF2": 0.0, "r²SCAN+rVV10": 0.0, "optB88-vdW": 0.0, "RPBE": 0.0}, {"member": "Ru(10-11)", "note": "As the precursor lands, a ligand already lets go of much of its hold on the metal, so its binding includes that, and its first barriers aren't those of the whole molecule. Whether a search finds such a form is partly chance, and can make similar precursors' binding differ by over 2 eV. The precursor's carbon has no sink in the model's main runs, so any that stays shuts the face, and limits the growth by assumption. A lack of deposition by the precursor alone, or a window's upper end, is therefore no sign that it's stable. In the other limit, if its carbon can also become graphite with no barrier, which may be too easy, the precursor alone first goes on depositing at 175 °C in rev-vdW-DF2. Only bare C atoms and chains become graphite, so any other fragments can jam the face, and delay that by over 100 K.", "rev-vdW-DF2": 0.0, "r²SCAN+rVV10": 0.0, "optB88-vdW": 0.0, "RPBE": 0.0}, {"member": "Ru(10-15)", "note": "In the model all sites are alike, and each fragment and top has the best place that was found, so on this face every site can act as the step's edge, and the terraces have no paths of their own. As the precursor lands, a ligand already lets go of much of its hold on the metal, so its binding includes that, and its first barriers aren't those of the whole molecule. Whether a search finds such a form is partly chance, and can make similar precursors' binding differ by over 2 eV. The precursor's carbon has no sink in the model's main runs, so any that stays shuts the face, and limits the growth by assumption. A lack of deposition by the precursor alone, or a window's upper end, is therefore no sign that it's stable. In the other limit, if its carbon can also become graphite with no barrier, which may be too easy, the precursor alone first goes on depositing at 250 °C in rev-vdW-DF2. Only bare C atoms and chains become graphite, so any other fragments can jam the face, and delay that by over 100 K. Near or below the simulated amounts of Si*, DFT's layers rebuild the face or react, so their saturation is unsure, and a real face may go on reacting.", "rev-vdW-DF2": 0.0, "r²SCAN+rVV10": 0.0, "optB88-vdW": 0.0, "RPBE": 0.0}], "agreement": {"margin": 25.0, "all methods but RPBE": {"on_each_member's_sign": {"agree": 0, "disagree": 0, "too_close_to_tell": 4}, "on_each_pair's_order": {"agree": 0, "disagree": 0, "too_close_to_tell": 6}}, "all methods": {"on_each_member's_sign": {"agree": 0, "disagree": 0, "too_close_to_tell": 4}, "on_each_pair's_order": {"agree": 0, "disagree": 0, "too_close_to_tell": 6}}, "r²SCAN+rVV10 against rev-vdW-DF2": {"on_each_member's_sign": {"agree": 0, "disagree": 0, "too_close_to_tell": 4}, "on_each_pair's_order": {"agree": 0, "disagree": 0, "too_close_to_tell": 6}, "mean_difference": 0.0, "mean_absolute_difference_as_percent_of_the_mean_size": null, "mean_absolute_difference_in_changes_between_members_as_percent_of_their_mean_size": null}, "optB88-vdW against rev-vdW-DF2": {"on_each_member's_sign": {"agree": 0, "disagree": 0, "too_close_to_tell": 4}, "on_each_pair's_order": {"agree": 0, "disagree": 0, "too_close_to_tell": 6}, "mean_difference": 0.0, "mean_absolute_difference_as_percent_of_the_mean_size": null, "mean_absolute_difference_in_changes_between_members_as_percent_of_their_mean_size": null}, "RPBE against rev-vdW-DF2": {"on_each_member's_sign": {"agree": 0, "disagree": 0, "too_close_to_tell": 4}, "on_each_pair's_order": {"agree": 0, "disagree": 0, "too_close_to_tell": 6}, "mean_difference": 0.0, "mean_absolute_difference_as_percent_of_the_mean_size": null, "mean_absolute_difference_in_changes_between_members_as_percent_of_their_mean_size": null}}}]}